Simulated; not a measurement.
{"material": "Fm-3m LaMg₃(111) on R-3m Tl₂O(0001)", "family": "metals on semiconductors and insulators", "design": {"substrate": "Tl2O", "film": "LaMg3", "fit": 1}, "method": "One abrupt interface between two stoichiometric slabs in vacuum, at 0 K, with the film strained to the substrate. Indices are on the axes of each space group's standard setting. Each crystal was relaxed beforehand in r²SCAN+rVV10 in VASP. The learned potential PET-MAD ranked its faces and endings, and with D3 chose the arrangement, and but for magnetic metals and some other magnets set the film's thinning and inner displacements and each slab's far face, which DFT holds as they are. r²SCAN+rVV10 in our DFT code (PAW, 480 eV, dipole correction) relaxed up to 6 Å on each side of the interface, and the same atoms of each slab alone, for up to three pairs of endings. The values are those of the pair with the highest work of separation less the cost of its two cuts, which is the potential's less what the bare slabs gain in DFT. Band edges are those of the unstrained bulk crystals in HSE06, plus any spin–orbit shift from r²SCAN in VASP, lined up by the atoms' potentials in each slab's middle, and followed to the interface along any field there.", "check_against_measurements": {"summary": "The barriers were compared with published measurements on 249 pairs, whatever face was measured and with a pair's two barriers related by its measured gap, and were 0.45 eV off for electrons and 0.53 for holes (root mean square), with the largest misses on wide gaps. Their differences between two substrates under one metal beat predicting none, though for electrons only narrowly without the gaps of over 5 eV, but those between two metals on one substrate didn't: they were 0.44 eV off against 0.38, though 70% of those measured at 0.2 eV or more had the right sign. The works were compared with those of 62 pairs, mostly from liquid drops on ceramics or glass and then raised by 28% (the median by which the solid metals' calculated surface energies exceed their liquids' measured surface tensions), and were 0.76 J/m² too high on average, most of all on nitrides, SiC and diamond, and their differences were worse than predicting none (1.04 against 0.54 J/m²). The dipole is unchecked. Where two metals' barriers were calculated to differ by 0.65 eV or more, the measured difference was typically a third of that, so a ranking of metals is the calculation's, and may not hold in real contacts. The 25 electron barriers that were calculated at 0.6 eV or less, with 1.5 eV or more for holes, were 0.5 eV too low on average. About a fifth of the library was added after this comparison: most of its magnets, ordered alloys and semimetals, every crystal of over 24 atoms, and those with Pr, Nd or a noble gas. Eleven electron barriers with those metals, seven of them Cr's, were then 0.77 eV off, or 0.43 without Cr on BN, which was 2.2 eV too low. Three more were stopped unfinished.", "properties": {"electron barrier": {"bar": "missed, with an error in a change of substrate of 0.63 eV, against a bar of 0.40 and 1.31 for predicting no change", "least_change_taken_as_resolved": "0.65 eV"}, "hole barrier": {"bar": "missed, with an error in a change of substrate of 0.80 eV, against a bar of 0.40 and 1.71 for predicting no change", "least_change_taken_as_resolved": "0.8 eV"}}, "failed": {"a barrier's change between two metals on one substrate": "an error of 0.44 eV, against a bar of 0.40 and 0.38 for predicting no change", "work of separation": "an error in a change of 1.04 J/m², against a bar of 0.45 and 0.54 for predicting no change"}}, "known_limit": "Against measurements of liquid metals on crystals with a gap, this method's works of separation did worse than predicting no change. They are those of ideal, clean faces, and can be many times the measured ones, above all on diamond, SiC and nitrides. Our DFT code often warns that a k-mesh, which is shifted off Γ, lacks the crystal's symmetry. For 107 bulk crystals with that warning, the HSE06 gaps were within 0.1 eV of VASP's. Its effect on the slabs is untested.", "warnings": ["Nothing tests how far the two crystals would react in time, or whether this interface could be grown. Other faces, endings or oxygen contents can give very different values."], "caution": "Some of these results are doubtful; see the notes after them.", "substrate": {"formula": "Tl2O", "space_group": "R-3m", "lattice_lengths_A": [3.512, 3.512, 38.201], "face": "(0001)", "cells_in_the_ending": 1, "outer_planes_before_relaxing": "Tl, O at 1.5 Å", "on_the_relaxed_bare_face": "each element's outermost atom lies at a depth of 0.0 Å for Tl and 1.5 Å for O", "hse06_gap_eV": 0.96, "r2scan_rvv10_gap_without_spin_orbit_coupling_eV": 0.79, "spin_orbit_coupling_included": true, "bare_ionisation_energy_eV": 5.11, "bare_electron_affinity_eV": 4.15}, "film": {"formula": "LaMg3", "space_group": "Fm-3m", "lattice_lengths_A": [7.47, 7.47, 7.47], "face": "(111)", "cells_in_the_ending": 1, "outer_planes_before_relaxing": "La, Mg at 1.1 Å, Mg at 2.2 Å", "on_the_relaxed_bare_face": "each element's outermost atom lies at a depth of 0.0 Å for La and 1.1 Å for Mg", "note": "The lattice lengths are the unstrained crystal's, and the bare levels the strained film's.", "bare_work_function_eV": 2.4}, "fit": "4 cells of LaMg₃(111) on 9 of Tl₂O(0001), with [01-1] along [1-210], in 96.2 Å² and 156 atoms; the film is strained by −0.2% and −0.2% in the plane and +0.3% along its normal", "values": {"electron_barrier_eV": -0.29, "hole_barrier_eV": 1.25, "work_of_separation_J_per_m2": 0.98, "shortest_distance_across_A": 3.16, "interface_dipole_eV": -1.46}, "standard_errors": {"electron_barrier_eV": 0.29, "hole_barrier_eV": 0.29, "interface_dipole_eV": 0.29, "shortest_distance_across_A": 0.01}, "definitions": {"electron_barrier_eV": "The substrate's conduction edge less the Fermi level.", "hole_barrier_eV": "The Fermi level less the substrate's valence edge.", "work_of_separation_J_per_m2": "The energy to part the interface into two relaxed slabs, with the film still strained.", "shortest_distance_across_A": "The shortest distance between an atom of the substrate and one of the film.", "interface_dipole_eV": "How far joining raises the film's levels against the substrate's, from where a common vacuum level puts them.", "standard_errors": "Rough allowances for tied endings, a field in a slab, charge in r²SCAN's bands or a semimetal's gap on the k-mesh. They aren't statistical, and leave out the method's own error."}, "search": ["the learned potential PET-MAD, with D3's dispersion, relaxed 96 placings of 6 pairs of endings, and has a work of separation of 0.89 J/m² for this one", "Tl₂O ends, before relaxing and in one cell of its face, in Tl, O at 1.5 Å", "LaMg₃ ends, before relaxing and in one cell of its face, in La, Mg at 1.1 Å, Mg at 2.2 Å"], "other_endings": ["in the same DFT with Tl₂O ending in another arrangement of the same planes, which ranks 0.01 J/m² behind: electron barrier −0.28 eV, hole barrier 1.24 eV, dipole −1.43 eV and work of separation 0.97 J/m², with a bare ionisation energy of 5.07 eV for Tl₂O and La–Tl nearest across (its joined cell's furthest atom, of La, moved 0.51 Å; less sure, for charge in r²SCAN's own bands and a negative barrier)", "in the same DFT with LaMg₃ ending in Mg, La at 1.1 Å, Mg at 2.2 Å, which ranks 0.12 J/m² behind: electron barrier −0.21 eV, hole barrier 1.18 eV, dipole −0.19 eV and work of separation 0.90 J/m², with a bare work function of 3.74 eV for LaMg₃ and Mg–Tl nearest across (its joined cell's furthest atom, of Tl, moved 1.52 Å; less sure, for charge in r²SCAN's own bands, a negative barrier, a rearranged joined cell and the start of a reaction or of mixing)", "another pair of endings ties with the first, in this ranking or in the potential's alone, so its values could have come first"], "bonding": "shortest distance across 3.16 Å (La–Tl, the film's atom first); contacts within 1.17 times their covalent radii and 0.7 Å of both atoms' shortest: La–Tl 12.5 per nm² at 3.16–3.58 Å", "structure": {"cell_A": [[10.537, 0.0, 0.0], [-5.269, 9.126, 0.0], [0.0, 0.0, 50.4]], "symbols": "Tl O Tl Tl O Tl Tl O Tl Tl O Tl Tl O Tl Tl O Tl Tl O Tl Tl O Tl Tl O Tl Tl O Tl Tl O Tl Tl O Tl Tl O Tl Tl O Tl Tl O Tl Tl O Tl Tl O Tl Tl O Tl Tl O Tl Tl O Tl Tl O Tl Tl O Tl Tl O Tl Tl O Tl Tl O Tl Tl O Tl Tl O Tl Tl O Tl Tl O Tl Tl O Tl Tl O Tl Tl O Tl Tl O Tl Tl O Tl Tl O Tl Tl O Tl Mg Mg Mg La Mg Mg Mg La Mg Mg Mg La Mg Mg Mg La Mg Mg Mg La Mg Mg Mg La Mg Mg Mg La Mg Mg Mg La Mg Mg Mg La Mg Mg Mg La Mg Mg Mg La Mg Mg Mg La", "substrate_atoms": 108, "positions_from_the_learned_potential_A": [[1.76, 1.01, 6.9], [1.75, 3.04, 8.41], [-0.0, 2.03, 9.93], [1.76, 3.04, 13.27], [0.0, 2.03, 14.78], [1.76, 1.01, 16.29], [0.0, 0.0, 19.64], [-0.0, 2.03, 21.15], [1.76, 1.01, 22.66], [0.0, 2.01, 25.93], [1.75, 0.97, 27.54], [1.76, 3.09, 28.86], [-0.0, 4.05, 6.9], [-0.01, 6.08, 8.41], [-1.76, 5.07, 9.93], [-0.0, 6.08, 13.27], [-1.76, 5.07, 14.78], [-0.0, 4.06, 16.29], [-1.76, 3.04, 19.64], [-1.76, 5.07, 21.15], [0.0, 4.06, 22.66], [-1.77, 5.08, 25.94], [-0.02, 4.05, 27.55], [0.05, 6.05, 28.88], [-1.76, 7.09, 6.9], [-1.76, 9.12, 8.41], [-3.51, 8.11, 9.93], [-1.76, 9.13, 13.27], [-3.51, 8.11, 14.78], [-1.76, 7.1, 16.29], [-3.51, 6.08, 19.64], [-3.51, 8.11, 21.15], [-1.76, 7.1, 22.66], [-3.51, 8.1, 25.95], [-1.8, 7.12, 27.54], [-1.76, 9.12, 28.99], [5.27, 1.01, 6.9], [5.26, 3.04, 8.41], [3.51, 2.03, 9.93], [5.27, 3.04, 13.27], [3.51, 2.03, 14.78], [5.27, 1.01, 16.29], [3.51, 0.0, 19.64], [3.51, 2.03, 21.15], [5.27, 1.01, 22.66], [3.51, 2.0, 25.92], [5.13, 0.95, 27.5], [5.24, 3.04, 29.04], [3.51, 4.05, 6.9], [3.51, 6.08, 8.41], [1.76, 5.07, 9.93], [3.51, 6.08, 13.27], [1.76, 5.07, 14.78], [3.51, 4.06, 16.29], [1.76, 3.04, 19.64], [1.76, 5.07, 21.15], [3.51, 4.06, 22.66], [1.76, 5.07, 25.8], [3.52, 4.05, 27.52], [3.46, 6.04, 28.88], [1.76, 7.09, 6.9], [1.75, 9.12, 8.41], [-0.0, 8.11, 9.93], [1.76, 9.13, 13.27], [0.0, 8.11, 14.78], [1.76, 7.1, 16.29], [0.0, 6.08, 19.64], [-0.0, 8.11, 21.15], [1.76, 7.1, 22.66], [-0.01, 8.12, 25.94], [1.75, 7.12, 27.56], [1.76, 9.08, 29.08], [8.78, 1.01, 6.9], [8.78, 3.04, 8.41], [7.02, 2.03, 9.93], [8.78, 3.04, 13.27], [7.02, 2.03, 14.78], [8.78, 1.01, 16.29], [7.02, 0.0, 19.64], [7.02, 2.03, 21.15], [8.78, 1.01, 22.66], [7.03, 2.02, 26.06], [8.92, 0.94, 27.5], [-1.72, 3.05, 29.06], [7.02, 4.05, 6.9], [7.02, 6.08, 8.41], [5.27, 5.07, 9.93], [7.02, 6.08, 13.27], [5.27, 5.07, 14.78], [7.02, 4.06, 16.29], [5.27, 3.04, 19.64], [5.27, 5.07, 21.15], [7.02, 4.06, 22.66], [5.29, 5.08, 25.93], [7.01, 4.2, 27.52], [-3.51, 6.08, 29.01], [5.27, 7.09, 6.9], [5.26, 9.12, 8.41], [3.51, 8.11, 9.93], [5.27, 9.13, 13.27], [3.51, 8.11, 14.78], [5.27, 7.1, 16.29], [3.51, 6.08, 19.64], [3.51, 8.11, 21.15], [5.27, 7.1, 22.66], [3.53, 8.11, 25.94], [5.31, 7.12, 27.55], [-5.26, 9.12, 28.99], [4.38, 0.53, 43.5], [4.38, 3.58, 42.25], [1.74, 2.05, 41.97], [4.37, 0.53, 40.41], [4.38, 3.58, 39.21], [1.74, 2.05, 38.23], [4.38, 0.53, 37.15], [4.38, 3.57, 36.01], [1.75, 2.04, 34.89], [4.4, 0.55, 33.89], [4.28, 3.64, 32.77], [1.74, 1.62, 31.65], [7.01, 5.1, 43.5], [-3.52, 8.14, 42.25], [4.38, 6.62, 41.97], [7.01, 5.1, 40.41], [-3.53, 8.14, 39.21], [4.38, 6.61, 38.23], [7.01, 5.09, 37.15], [-3.52, 8.13, 36.17], [4.39, 6.62, 34.88], [7.01, 5.06, 33.88], [-3.52, 8.14, 33.24], [4.76, 6.85, 31.63], [9.65, 0.53, 43.5], [-0.89, 3.58, 42.25], [7.01, 2.05, 41.97], [9.64, 0.53, 40.41], [-0.89, 3.58, 39.21], [7.01, 2.05, 38.23], [9.65, 0.53, 37.15], [-0.9, 3.57, 36.01], [7.01, 2.05, 34.93], [9.62, 0.55, 33.89], [-0.79, 3.65, 32.77], [7.01, 2.05, 31.69], [1.74, 5.1, 43.5], [1.75, 8.14, 42.25], [-0.89, 6.62, 41.97], [1.74, 5.1, 40.41], [1.74, 8.14, 39.21], [-0.89, 6.61, 38.23], [1.74, 5.09, 37.15], [1.74, 8.14, 36.02], [-0.9, 6.62, 34.88], [1.74, 5.09, 33.88], [1.74, 8.02, 32.78], [-1.28, 6.85, 31.63]], "relaxed_positions_A": [[1.76, 1.01, 6.9], [1.75, 3.04, 8.41], [0.0, 2.03, 9.93], [1.76, 3.04, 13.27], [0.0, 2.03, 14.78], [1.76, 1.01, 16.29], [0.0, 0.0, 19.64], [0.0, 2.03, 21.15], [1.76, 1.01, 22.66], [0.01, 1.99, 25.93], [1.76, 0.97, 27.52], [1.76, 3.09, 28.86], [-0.0, 4.05, 6.9], [-0.01, 6.08, 8.41], [-1.76, 5.07, 9.93], [0.0, 6.08, 13.27], [-1.76, 5.07, 14.78], [0.0, 4.06, 16.29], [-1.76, 3.04, 19.64], [-1.76, 5.07, 21.15], [0.0, 4.06, 22.66], [-1.77, 5.06, 25.92], [-0.0, 4.05, 27.55], [0.04, 6.06, 28.85], [-1.76, 7.09, 6.9], [-1.76, 9.12, 8.41], [-3.51, 8.11, 9.93], [-1.76, 9.13, 13.27], [-3.51, 8.11, 14.78], [-1.76, 7.1, 16.29], [-3.51, 6.08, 19.64], [-3.51, 8.11, 21.15], [-1.76, 7.1, 22.66], [-3.5, 8.11, 25.93], [-1.78, 7.11, 27.5], [-1.77, 9.1, 28.98], [5.27, 1.01, 6.9], [5.26, 3.04, 8.41], [3.51, 2.03, 9.93], [5.27, 3.04, 13.27], [3.51, 2.03, 14.78], [5.27, 1.01, 16.29], [3.51, 0.0, 19.64], [3.51, 2.03, 21.15], [5.27, 1.01, 22.66], [3.53, 1.99, 25.92], [5.18, 0.97, 27.52], [5.27, 3.04, 28.99], [3.51, 4.05, 6.9], [3.51, 6.08, 8.41], [1.76, 5.07, 9.93], [3.51, 6.08, 13.27], [1.76, 5.07, 14.78], [3.51, 4.06, 16.29], [1.76, 3.04, 19.64], [1.76, 5.07, 21.15], [3.51, 4.06, 22.66], [1.78, 5.06, 25.81], [3.52, 4.05, 27.55], [3.48, 6.05, 28.87], [1.76, 7.09, 6.9], [1.75, 9.12, 8.41], [0.0, 8.11, 9.93], [1.76, 9.13, 13.27], [0.0, 8.11, 14.78], [1.76, 7.1, 16.29], [0.0, 6.08, 19.64], [0.0, 8.11, 21.15], [1.76, 7.1, 22.66], [0.0, 8.12, 25.93], [1.76, 7.11, 27.55], [1.76, 9.09, 29.02], [8.78, 1.01, 6.9], [8.78, 3.04, 8.41], [7.02, 2.03, 9.93], [8.78, 3.04, 13.27], [7.02, 2.03, 14.78], [8.78, 1.01, 16.29], [7.02, 0.0, 19.64], [7.02, 2.03, 21.15], [8.78, 1.01, 22.66], [7.05, 2.02, 26.02], [8.88, 0.96, 27.53], [-1.72, 3.05, 29.01], [7.02, 4.05, 6.9], [7.02, 6.08, 8.41], [5.27, 5.07, 9.93], [7.02, 6.08, 13.27], [5.27, 5.07, 14.78], [7.02, 4.06, 16.29], [5.27, 3.04, 19.64], [5.27, 5.07, 21.15], [7.02, 4.06, 22.66], [5.31, 5.08, 25.93], [7.02, 4.15, 27.52], [-3.5, 6.11, 28.98], [5.27, 7.09, 6.9], [5.26, 9.12, 8.41], [3.51, 8.11, 9.93], [5.27, 9.13, 13.27], [3.51, 8.11, 14.78], [5.27, 7.1, 16.29], [3.51, 6.08, 19.64], [3.51, 8.11, 21.15], [5.27, 7.1, 22.66], [3.55, 8.12, 25.94], [5.31, 7.11, 27.52], [-5.24, 9.11, 28.99], [4.37, 0.54, 43.57], [4.38, 3.58, 42.32], [1.74, 2.06, 42.05], [4.37, 0.54, 40.49], [4.37, 3.58, 39.28], [1.74, 2.05, 38.31], [4.37, 0.53, 37.23], [4.37, 3.58, 36.06], [1.73, 2.03, 34.93], [4.4, 0.54, 33.93], [4.32, 3.61, 32.82], [1.75, 1.59, 31.65], [7.01, 5.1, 43.57], [-3.53, 8.14, 42.32], [4.37, 6.62, 42.05], [7.0, 5.1, 40.49], [-3.53, 8.14, 39.28], [4.37, 6.62, 38.31], [7.01, 5.09, 37.23], [-3.55, 8.15, 36.22], [4.39, 6.63, 34.93], [7.01, 5.07, 33.93], [-3.5, 8.12, 33.28], [4.78, 6.84, 31.65], [9.64, 0.54, 43.57], [-0.89, 3.58, 42.32], [7.01, 2.06, 42.05], [9.64, 0.54, 40.49], [-0.9, 3.58, 39.28], [7.01, 2.05, 38.31], [9.64, 0.53, 37.23], [-0.91, 3.58, 36.05], [7.0, 2.06, 34.93], [9.63, 0.54, 33.92], [-0.78, 3.61, 32.83], [7.04, 2.03, 31.61], [1.74, 5.1, 43.57], [1.74, 8.14, 42.32], [-0.89, 6.62, 42.05], [1.73, 5.1, 40.49], [1.74, 8.14, 39.28], [-0.89, 6.62, 38.31], [1.74, 5.09, 37.23], [1.73, 8.15, 36.05], [-0.92, 6.63, 34.93], [1.75, 5.09, 33.92], [1.77, 8.02, 32.83], [-1.24, 6.82, 31.64]], "largest_force_eV_per_A": 0.014}, "notes_on_the_results": {"warnings": ["The Fermi level has reached r²SCAN's own conduction band, whose carriers hold it back, so the barriers are less sure. The edges are read just behind the relaxed atoms.", "A negative barrier's size isn't reliable, since the edges were corrected after the charge had settled, and the k-mesh misses the band's extremum. It means that there is little or no barrier, and that the other is about the gap."]}, "run_times": ["structure search with the learned potential PET-MAD and D3 (156 atoms): 214 s on 16 vCPUs (Intel Xeon).", "r²SCAN+rVV10 potentials and edges of a bulk crystal in our DFT code (6 atoms): 14 s on 16 vCPUs (Intel Xeon).", "HSE06 band edges of a bulk crystal in our DFT code (6 atoms): 8 s on 16 vCPUs (AMD EPYC).", "r²SCAN+rVV10 relaxation of a slab in our DFT code, 7 runs (48 to 156 atoms): 47 to 571 s each on 16 vCPUs (AMD EPYC, Intel Xeon).", "r²SCAN+rVV10 single point of a slab in our DFT code, 3 runs (156 atoms): 181 to 299 s each on 60 vCPUs (Intel Xeon).", "r²SCAN+rVV10 single point of a slab in our DFT code, 4 runs (48 to 108 atoms): 54 to 137 s each on 16 vCPUs (AMD EPYC, Intel Xeon)."]}